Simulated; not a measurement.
{"series": "Adsorption of TiCl4 on amorphous HfO₂, beyond DFT", "what_changes": "how the surface is ended", "about": "These values are gathered from the members' own records, and the series may have further members that aren't given here. A pair of members is compared in the methods that have both. The methods disagree on it if two put it in opposite orders, each by more than any stated margin, and it's otherwise too close to tell if one is within that margin. Signs are counted likewise. A percentage is null where the mean size is within the margin. Agreement between methods doesn't show that they're right.", "quantities": [{"quantity": "adsorption energy, in eV", "methods_and_checks": ["Plane-wave PAW DFT, with one adsorbate in a periodic slab's cell. A learned potential proposed the poses, r²SCAN+rVV10 relaxed the best, and the other functionals took its lowest structure, which they relaxed again on metals and left as it was elsewhere, so another form may be lower in them. Each value is for the lowest structure found in which the adsorbate stays whole, counted from the clean slab and the free adsorbate, and is negative for binding. A member that reacted in every start, or in effect in its lowest structure, is missing. Reactions weren't searched for and no barrier was calculated, so a member with no remark on a lower product may be only metastable too. Members can also differ in their cell, as each one's coverage shows, and unlike surfaces in their slab's thickness and in how fully they're ended. The methods beyond DFT are single points on r²SCAN+rVV10's structures. The RPA takes the whole slab and PBEsol's orbitals, and rSE adds renormalised single excitations. A CCSD(T)-corrected value is RPA+rSE's on the slab, or failing that r²SCAN+rVV10's, plus CCSD(T)'s difference from it on a capped cluster."], "members": [{"member": "amorphous HfO₂ with 6.7 F per nm²", "note": "0.8 per nm²; Ti bonded to the surface's F at 1.95 Å, with 1 Hf–F bond of the slab opened, reaching below the outermost atoms; counted from a metastable form of the clean slab; in r²SCAN+rVV10 its class is unchecked against measurements; in RPA+rSE its class is unchecked against measurements", "RPA+rSE": -1.92, "RPA": -1.36, "r²SCAN+rVV10": -1.65, "rev-vdW-DF2": -1.14, "RPBE-D3": -0.78, "HSE06-D3": -1.71, "ωB97M-V": -1.64}, {"member": "amorphous HfO₂ with 6.7 OH per nm²", "note": "0.8 per nm²; Ti bonded to the surface's O at 1.71 Å, hydrogen-bonded, with 1 O–H bond of the slab opened, reaching below the outermost atoms; in r²SCAN+rVV10 its class is unchecked against measurements; in RPA+rSE its class is unchecked against measurements", "RPA+rSE": -2.21, "RPA": -2.07, "r²SCAN+rVV10": -2.26, "rev-vdW-DF2": -1.87, "RPBE-D3": -1.85, "HSE06-D3": -2.45, "ωB97M-V": -2.45}], "agreement": {"margin": 0.05, "all methods": {"on_each_member's_sign": {"agree": 2, "disagree": 0}, "on_each_pair's_order": {"agree": 1, "disagree": 0}}, "RPA against RPA+rSE": {"on_each_member's_sign": {"agree": 2, "disagree": 0}, "on_each_pair's_order": {"agree": 1, "disagree": 0}, "mean_difference": 0.35, "mean_absolute_difference_as_percent_of_the_mean_size": 16.9, "mean_absolute_difference_in_changes_between_members_as_percent_of_their_mean_size": 144.8}, "r²SCAN+rVV10 against RPA+rSE": {"on_each_member's_sign": {"agree": 2, "disagree": 0}, "on_each_pair's_order": {"agree": 1, "disagree": 0}, "mean_difference": 0.11, "mean_absolute_difference_as_percent_of_the_mean_size": 7.7, "mean_absolute_difference_in_changes_between_members_as_percent_of_their_mean_size": 110.3}, "rev-vdW-DF2 against RPA+rSE": {"on_each_member's_sign": {"agree": 2, "disagree": 0}, "on_each_pair's_order": {"agree": 1, "disagree": 0}, "mean_difference": 0.56, "mean_absolute_difference_as_percent_of_the_mean_size": 27.1, "mean_absolute_difference_in_changes_between_members_as_percent_of_their_mean_size": 151.7}, "RPBE-D3 against RPA+rSE": {"on_each_member's_sign": {"agree": 2, "disagree": 0}, "on_each_pair's_order": {"agree": 1, "disagree": 0}, "mean_difference": 0.75, "mean_absolute_difference_as_percent_of_the_mean_size": 36.3, "mean_absolute_difference_in_changes_between_members_as_percent_of_their_mean_size": 269.0}, "HSE06-D3 against RPA+rSE": {"on_each_member's_sign": {"agree": 2, "disagree": 0}, "on_each_pair's_order": {"agree": 1, "disagree": 0}, "mean_difference": -0.015, "mean_absolute_difference_as_percent_of_the_mean_size": 10.9, "mean_absolute_difference_in_changes_between_members_as_percent_of_their_mean_size": 155.2}, "ωB97M-V against RPA+rSE": {"on_each_member's_sign": {"agree": 2, "disagree": 0}, "on_each_pair's_order": {"agree": 1, "disagree": 0}, "mean_difference": 0.02, "mean_absolute_difference_as_percent_of_the_mean_size": 12.6, "mean_absolute_difference_in_changes_between_members_as_percent_of_their_mean_size": 179.3}}}]}